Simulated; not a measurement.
{"formula": "Ba3EuPa2O9", "space_group": "C2", "property": "Bader charges", "method": {"name": "r²SCAN, with Bader's analysis of the density", "program": "our DFT code", "known_error": "In our tests on over 100 crystals, our DFT code's and VASP's mean charges of an element differed by 0.01 e in the median, and by about 0.3 e at most, in perchlorates, where our DFT code's match a calculation with all the electrons."}, "notes": ["A Bader charge is not an oxidation state: in a salt it's usually smaller, and in an alloy it also counts how the atoms share the space.", "Our own script averages the atoms' charges, and gives any maximum of the density on a bond between two like atoms of a non-metal or metalloid to those atoms.", "The values leave out spin–orbit coupling.", "The remaining notes are on the crystal's structure and ground state.", "Few compounds of Pa have been made, so a missing competing phase is likelier than usual.", "r²SCAN can make the volume of a compound of divalent Eu 5% too small.", "r²SCAN puts europium's filled 4f states too high, so the real gap may be much wider than r²SCAN's.", "r²SCAN can choose the wrong magnetic order, or give one to a crystal that really has none."], "caution": "The crystal's structure or ground state is in some doubt; see the notes after the results.", "values": {"mean_charges_e": {"Ba": 1.57, "Eu": 1.68, "Pa": 2.86, "O": -1.35}, "mean_basin_volumes_Å3": {"Ba": 24.8, "Eu": 17.4, "Pa": 15.7, "O": 15.4}}, "structure": {"cell": {"a": 10.723, "b": 6.311, "c": 7.748, "beta": 90.73}, "sites": [["Ba", "2a", 0, 0, 0], ["Ba", "4c", 0.1591, 0.4852, 0.6594], ["Eu", "2b", 0, 0.9777, 0.5], ["Pa", "4c", 0.1718, 0.4909, 0.1646], ["O", "2a", 0, 0.5688, 0], ["O", "4c", 0.0688, 0.2618, 0.3103], ["O", "4c", 0.1331, 0.7245, 0.3549], ["O", "4c", 0.1567, 0.9009, 0.7183], ["O", "4c", 0.2153, 0.2444, 0.9659]], "relaxed_in": "r²SCAN", "starting_structure": "a guess, made by putting other elements into another crystal's structure, and relaxing or resizing it with learned potentials"}, "ground_state": {"method": "r²SCAN", "program": "our DFT code", "energy_above_hull_meV_per_atom": 0, "magnetic_order": "ferromagnetic", "kind_of_order_is_decided_in_this_method": false}, "notes_on_the_results": {"notes": ["The remaining notes are on the crystal's structure and ground state.", "The crystal's relaxation began in space group P1 with 15 atoms in the primitive cell, and ended within 0.03 Å of the higher symmetry of space group C2.", "The magnetic order is undecided, since the lowest states are too close to rank with confidence."]}, "run_times": {"this_property": ["Our DFT code, r²SCAN single point with Bader charges (15 atoms, 384 k-points, spin-polarised): 9.8 min on 16 vCPUs (Intel Xeon)."]}}